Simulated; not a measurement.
{"material": "Fm-3m ZrO₂(111) on R-3m KPrTe₂(0001)", "family": "junctions of semiconductors and insulators", "design": {"substrate": "KPrTe2", "film": "ZrO2 Fm-3m", "fit": 1}, "method": "One abrupt interface between two stoichiometric slabs in vacuum, at 0 K, with the film strained to the substrate. Indices are on the axes of each space group's standard setting. Each crystal was relaxed beforehand in r²SCAN+rVV10 in VASP. The learned potential PET-MAD ranked its faces and endings, and with D3 chose the arrangement, and but for magnetic metals and some other magnets set the film's thinning and inner displacements and each slab's far face, which DFT holds as they are. r²SCAN+rVV10 in our DFT code (PAW, 480 eV, dipole correction) relaxed up to 6 Å on each side of the interface, and the same atoms of each slab alone, for up to three pairs of endings. The values are those of the pair with the highest work of separation less the cost of its two cuts, which is the potential's less what the bare slabs gain in DFT. Band edges are those of the unstrained bulk crystals in HSE06, plus any spin–orbit shift from r²SCAN in VASP, lined up by the atoms' potentials in each slab's middle, and followed to the interface along any field there.", "check_against_measurements": {"summary": "The valence offsets were compared with published measurements on 103 pairs, whatever face was measured, and the conduction offsets on 40, many of them derived from measured gaps. They were 0.91 and 0.93 eV off (root mean square). Half of the valence offsets were within 0.38 eV, but 19 missed by over 1 eV, and the worst by 3.9 eV. Sorted afterwards, those with a face that is said to be made neutral by a partly filled plane, or with a warning of a field, did no better than predicting no change, and those with a gap of over 6 eV were about 1.2 eV off. The work and the dipole are unchecked. About a fifth of the library was added after this comparison: most of its magnets, ordered alloys and semimetals, every crystal of over 24 atoms, and those with Pr, Nd or a noble gas.", "properties": {"valence offset": {"bar": "missed, with a mean error in a change of 0.92 eV, against a bar of 0.35 and 1.76 for predicting no change", "least_change_taken_as_resolved": "0.95 eV"}, "conduction offset": {"bar": "missed, with a mean error in a change of 0.70 eV, against a bar of 0.35 and 1.42 for predicting no change", "least_change_taken_as_resolved": "0.95 eV"}}}, "known_limit": "Our DFT code often warns that a k-mesh, which is shifted off Γ, lacks the crystal's symmetry. For 107 bulk crystals with that warning, the HSE06 gaps were within 0.1 eV of VASP's. Its effect on the slabs is untested.", "warnings": ["The 4f electrons of Pr are held in the core, as for a trivalent atom, by pslibrary's PAW files with an added f projector that was set by agreement with VASP.", "In real KPrTe₂, 4f levels can lie inside this gap, which may then be narrower, and neither code has them.", "Nothing tests how far the two crystals would react in time, or whether this interface could be grown. Other faces, endings or oxygen contents can give very different values."], "caution": "Some of these results are doubtful; see the notes after them.", "substrate": {"formula": "KPrTe2", "space_group": "R-3m", "lattice_lengths_A": [4.626, 4.626, 24.361], "face": "(0001)", "cells_in_the_ending": 2, "outer_planes_before_relaxing": "K, Te₂ at 2.3 Å", "on_the_relaxed_bare_face": "each element's outermost atom lies at a depth of 0.0 Å for K, 1.9 Å for Te and 3.7 Å for Pr", "hse06_gap_eV": 1.6, "r2scan_rvv10_gap_without_spin_orbit_coupling_eV": 1.53, "spin_orbit_coupling_included": true, "bare_ionisation_energy_eV": 2.29, "bare_electron_affinity_eV": 0.69}, "film": {"formula": "ZrO2", "space_group": "Fm-3m", "lattice_lengths_A": [5.081, 5.081, 5.081], "face": "(111)", "cells_in_the_ending": 1, "outer_planes_before_relaxing": "O, Zr at 0.7 Å, O at 1.5 Å, O at 2.9 Å", "on_the_relaxed_bare_face": "each element's outermost atom lies at a depth of 0.0 Å for O and 0.8 Å for Zr", "note": "The lattice lengths are the unstrained crystal's, and the bare levels the strained film's.", "hse06_gap_eV": 5.0, "r2scan_rvv10_gap_without_spin_orbit_coupling_eV": 3.89, "spin_orbit_coupling_included": true, "bare_ionisation_energy_eV": 8.04, "bare_electron_affinity_eV": 3.05}, "fit": "7 cells of ZrO₂(111) on 4 of KPrTe₂(0001), with [3-1-2] along [1-210], in 74.1 Å² and 195 atoms; the film is strained by −2.7% and −2.7% in the plane and +3.2% along its normal", "values": {"valence_offset_eV": -4.8, "conduction_offset_eV": -1.4, "work_of_separation_J_per_m2": 0.22, "shortest_distance_across_A": 2.96, "interface_dipole_eV": 0.95, "alignment": "staggered (type II), with the lower conduction edge in ZrO₂ and the higher valence edge in KPrTe₂"}, "standard_errors": {"valence_offset_eV": 0.2, "conduction_offset_eV": 0.2, "interface_dipole_eV": 0.2}, "definitions": {"valence_offset_eV": "The film's valence edge less the substrate's.", "conduction_offset_eV": "The film's conduction edge less the substrate's.", "work_of_separation_J_per_m2": "The energy to part the interface into two relaxed slabs, with the film still strained.", "shortest_distance_across_A": "The shortest distance between an atom of the substrate and one of the film.", "interface_dipole_eV": "How far joining raises the film's levels against the substrate's, from where a common vacuum level puts them.", "standard_errors": "Rough allowances for tied endings, a field in a slab, charge in r²SCAN's bands or a semimetal's gap on the k-mesh. They aren't statistical, and leave out the method's own error."}, "search": ["the learned potential PET-MAD, with D3's dispersion, relaxed 32 placings, and has a work of separation of 0.55 J/m² for this one", "KPrTe₂(0001) is made neutral by a partly filled outer plane, and ends, before relaxing and in 2 cells of its face, in K, Te₂ at 2.3 Å", "ZrO₂ ends, before relaxing and in one cell of its face, in O, Zr at 0.7 Å, O at 1.5 Å, O at 2.9 Å", "the potential has no spin, and was given La in place of Pr"], "other_endings": [], "bonding": "shortest distance across 2.96 Å (O–K, the film's atom first); contacts within 1.17 times their covalent radii and 0.7 Å of both atoms' shortest: O–K 2.7 per nm² at 2.96–3.07 Å, Zr–K 1.3 per nm² at 3.75 Å", "structure": {"cell_A": [[-9.252, 0.0, 0.0], [4.626, -8.013, 0.0], [0.0, 0.0, 60.48]], "symbols": "K Te Te Pr Pr Te Te K K Te Te Pr Pr Te Te K K Te Te Pr Pr Te Te K K Te Te Pr Pr Te Te K K Te Te Pr Pr Te Te K K Te Te Pr Pr Te Te K O Zr O O Zr O O Zr O O Zr O O Zr O O Zr O O Zr O O Zr O O Zr O O Zr O O Zr O O Zr O O Zr O O Zr O O Zr O O Zr O O Zr O O Zr O O Zr O O Zr O O Zr O O Zr O O Zr O O Zr O O Zr O O Zr O O Zr O O Zr O O Zr O O Zr O O Zr O O Zr O O Zr O O Zr O O Zr O O Zr O O Zr O O Zr O O Zr O O Zr O O Zr O O Zr O O Zr O O Zr O O Zr O O Zr O O Zr O O Zr O O Zr O", "substrate_atoms": 48, "positions_from_the_learned_potential_A": [[-2.34, -4.02, 7.15], [-4.65, -5.36, 9.09], [-2.29, -1.33, 9.06], [0.02, -2.67, 10.88], [-4.65, -2.68, 10.89], [-2.31, -4.01, 12.69], [-0.0, -0.0, 12.69], [-2.31, -1.34, 14.96], [-4.63, -5.34, 14.96], [-4.63, -2.67, 17.24], [0.0, -2.67, 17.24], [-6.94, -4.01, 19.02], [-2.31, -4.01, 19.02], [-2.31, -1.34, 20.81], [-4.63, -5.34, 20.81], [0.0, -2.67, 23.08], [-4.63, -2.67, 23.08], [-2.31, -4.01, 25.36], [-6.94, -4.01, 25.36], [-4.64, -5.35, 27.21], [-2.3, -1.33, 27.18], [-0.01, -2.68, 28.9], [-4.63, -2.65, 28.95], [-2.35, -4.07, 31.08], [-4.65, -0.02, 7.15], [-6.96, -1.35, 9.09], [0.02, -5.33, 9.06], [2.33, -6.67, 10.88], [-2.33, -6.69, 10.89], [-4.63, -0.0, 12.69], [2.31, -4.01, 12.69], [0.0, -5.34, 14.96], [-6.94, -1.34, 14.96], [-2.31, -6.68, 17.24], [2.31, -6.68, 17.24], [-9.25, -0.0, 19.02], [-4.63, -0.0, 19.02], [-0.0, -5.34, 20.81], [-6.94, -1.34, 20.81], [2.31, -6.68, 23.08], [-2.31, -6.68, 23.08], [0.0, -8.01, 25.36], [-4.63, -8.01, 25.36], [-6.96, -1.35, 27.21], [0.02, -5.34, 27.16], [2.32, -6.67, 28.89], [-2.3, -6.68, 28.91], [0.04, -7.91, 31.12], [-8.05, -0.43, 53.33], [-7.39, -2.35, 52.48], [-6.06, -0.82, 51.7], [-7.39, -2.34, 50.28], [-6.07, -0.82, 49.5], [-8.05, -0.43, 48.73], [-6.07, -0.82, 47.25], [-8.05, -0.43, 46.48], [-7.39, -2.34, 45.7], [-8.05, -0.43, 44.23], [-7.39, -2.34, 43.45], [-6.07, -0.82, 42.68], [-7.39, -2.34, 41.2], [-6.07, -0.81, 40.43], [-8.05, -0.43, 39.65], [-6.07, -0.82, 38.16], [-8.05, -0.44, 37.43], [-7.4, -2.35, 36.6], [-8.04, -0.44, 35.16], [-7.39, -2.36, 34.42], [-6.02, -0.79, 33.51], [-0.12, -7.3, 53.33], [-4.08, -1.2, 52.48], [1.87, -7.68, 51.7], [-4.08, -1.2, 50.28], [1.86, -7.69, 49.5], [-0.12, -7.3, 48.73], [1.86, -7.68, 47.25], [-0.12, -7.3, 46.48], [-4.08, -1.2, 45.7], [-0.12, -7.3, 44.23], [-4.08, -1.2, 43.45], [1.86, -7.68, 42.68], [-4.08, -1.2, 41.2], [1.86, -7.68, 40.43], [-0.12, -7.3, 39.65], [1.87, -7.68, 38.16], [-0.12, -7.3, 37.44], [-4.08, -1.19, 36.63], [-0.12, -7.29, 35.19], [-4.09, -1.19, 34.48], [1.82, -7.7, 33.52], [-2.76, -5.01, 53.33], [-2.1, -6.92, 52.48], [-0.78, -5.39, 51.7], [-2.1, -6.92, 50.28], [-0.78, -5.4, 49.5], [-2.76, -5.01, 48.73], [-0.78, -5.39, 47.25], [-2.76, -5.01, 46.48], [-2.1, -6.92, 45.7], [-2.76, -5.01, 44.23], [-2.1, -6.92, 43.45], [-0.78, -5.39, 42.68], [-2.1, -6.92, 41.2], [-0.78, -5.39, 40.43], [-2.76, -5.01, 39.65], [-0.79, -5.4, 38.16], [-2.77, -5.02, 37.43], [-2.11, -6.93, 36.62], [-2.75, -5.01, 35.2], [-2.11, -6.92, 34.45], [-0.81, -5.41, 33.49], [3.19, -6.15, 53.33], [-0.78, -0.06, 52.48], [-4.08, -6.54, 51.7], [-0.78, -0.05, 50.28], [-4.09, -6.54, 49.5], [3.19, -6.16, 48.73], [-4.08, -6.54, 47.25], [3.19, -6.16, 46.48], [-0.78, -0.05, 45.7], [3.19, -6.16, 44.23], [-0.78, -0.05, 43.45], [-4.08, -6.54, 42.68], [-0.78, -0.05, 41.2], [-4.08, -6.54, 40.43], [3.19, -6.16, 39.65], [-4.09, -6.54, 38.16], [3.18, -6.16, 37.43], [-0.77, -0.06, 36.6], [3.16, -6.18, 35.17], [-0.77, -0.07, 34.42], [-4.08, -6.52, 33.57], [0.54, -3.87, 53.33], [1.21, -5.78, 52.48], [-6.73, -4.25, 51.7], [1.2, -5.77, 50.28], [-6.73, -4.25, 49.5], [0.54, -3.87, 48.73], [-6.73, -4.25, 47.25], [0.54, -3.87, 46.48], [1.2, -5.78, 45.7], [0.54, -3.87, 44.23], [1.2, -5.78, 43.45], [-6.73, -4.25, 42.68], [1.2, -5.78, 41.2], [-6.73, -4.25, 40.43], [0.54, -3.87, 39.65], [-6.72, -4.25, 38.17], [0.55, -3.87, 37.44], [1.21, -5.77, 36.62], [0.54, -3.89, 35.17], [1.21, -5.78, 34.44], [-6.72, -4.25, 33.55], [-2.1, -1.58, 53.33], [-1.44, -3.49, 52.48], [-0.12, -1.96, 51.7], [-1.44, -3.49, 50.28], [-0.12, -1.96, 49.5], [-2.1, -1.58, 48.73], [-0.12, -1.96, 47.25], [-2.1, -1.58, 46.48], [-1.44, -3.49, 45.7], [-2.1, -1.58, 44.23], [-1.44, -3.49, 43.45], [-0.12, -1.96, 42.68], [-1.44, -3.49, 41.2], [-0.12, -1.96, 40.43], [-2.1, -1.58, 39.65], [-0.12, -1.96, 38.17], [-2.1, -1.57, 37.44], [-1.43, -3.47, 36.63], [-2.11, -1.58, 35.19], [-1.44, -3.48, 34.49], [-0.13, -1.97, 33.57], [-5.4, -2.72, 53.33], [-4.74, -4.63, 52.48], [-3.42, -3.1, 51.7], [-4.74, -4.63, 50.28], [-3.43, -3.11, 49.5], [-5.41, -2.72, 48.73], [-3.42, -3.1, 47.25], [-5.41, -2.72, 46.48], [-4.74, -4.63, 45.7], [-5.41, -2.72, 44.23], [-4.75, -4.63, 43.45], [-3.42, -3.1, 42.68], [-4.74, -4.63, 41.2], [-3.42, -3.1, 40.43], [-5.41, -2.72, 39.65], [-3.43, -3.11, 38.16], [-5.41, -2.72, 37.43], [-4.76, -4.64, 36.6], [-5.41, -2.71, 35.17], [-4.75, -4.64, 34.44], [-3.4, -3.14, 33.53]], "relaxed_positions_A": [[-2.34, -4.02, 7.15], [-4.65, -5.36, 9.09], [-2.29, -1.33, 9.06], [0.02, -2.67, 10.88], [-4.65, -2.68, 10.89], [-2.31, -4.01, 12.69], [0.0, 0.0, 12.69], [-2.31, -1.34, 14.96], [-4.63, -5.34, 14.96], [-4.63, -2.67, 17.24], [0.0, -2.67, 17.24], [-6.94, -4.01, 19.02], [-2.31, -4.01, 19.02], [-2.31, -1.34, 20.81], [-4.63, -5.34, 20.81], [0.0, -2.67, 23.08], [-4.63, -2.67, 23.08], [-2.31, -4.01, 25.36], [-6.94, -4.01, 25.36], [-4.65, -5.35, 27.15], [-2.3, -1.32, 27.17], [0.01, -2.66, 28.95], [-4.66, -2.67, 28.95], [-2.34, -4.03, 30.9], [-4.65, -0.02, 7.15], [-6.96, -1.35, 9.09], [0.02, -5.33, 9.06], [2.33, -6.67, 10.88], [-2.33, -6.69, 10.89], [-4.63, 0.0, 12.69], [2.31, -4.01, 12.69], [0.0, -5.34, 14.96], [-6.94, -1.34, 14.96], [-2.31, -6.68, 17.24], [2.31, -6.68, 17.24], [-9.25, 0.0, 19.02], [-4.63, 0.0, 19.02], [0.0, -5.34, 20.81], [-6.94, -1.34, 20.81], [2.31, -6.68, 23.08], [-2.31, -6.68, 23.08], [0.0, -8.01, 25.36], [-4.63, -8.01, 25.36], [-6.96, -1.35, 27.15], [0.01, -5.33, 27.17], [2.34, -6.66, 28.95], [-2.35, -6.7, 28.94], [0.01, -7.96, 30.93], [-8.04, -0.43, 53.31], [-7.38, -2.35, 52.46], [-6.06, -0.82, 51.68], [-7.38, -2.34, 50.26], [-6.06, -0.82, 49.48], [-8.05, -0.44, 48.71], [-6.06, -0.82, 47.24], [-8.04, -0.44, 46.46], [-7.38, -2.34, 45.69], [-8.04, -0.44, 44.21], [-7.38, -2.34, 43.43], [-6.06, -0.82, 42.66], [-7.38, -2.34, 41.18], [-6.06, -0.82, 40.41], [-8.04, -0.44, 39.63], [-6.07, -0.82, 38.15], [-8.05, -0.44, 37.37], [-7.39, -2.35, 36.57], [-8.04, -0.44, 35.13], [-7.39, -2.35, 34.36], [-6.03, -0.8, 33.51], [-0.11, -7.3, 53.31], [-4.08, -1.2, 52.46], [1.87, -7.69, 51.68], [-4.08, -1.2, 50.26], [1.87, -7.69, 49.48], [-0.11, -7.3, 48.71], [1.87, -7.69, 47.24], [-0.11, -7.3, 46.46], [-4.08, -1.2, 45.69], [-0.11, -7.3, 44.21], [-4.08, -1.2, 43.43], [1.87, -7.69, 42.66], [-4.08, -1.2, 41.18], [1.87, -7.69, 40.41], [-0.11, -7.3, 39.63], [1.87, -7.69, 38.15], [-0.12, -7.3, 37.38], [-4.08, -1.2, 36.6], [-0.11, -7.3, 35.17], [-4.08, -1.2, 34.42], [1.83, -7.7, 33.51], [-2.76, -5.01, 53.31], [-2.09, -6.93, 52.46], [-0.77, -5.4, 51.68], [-2.1, -6.92, 50.26], [-0.78, -5.4, 49.48], [-2.76, -5.01, 48.71], [-0.77, -5.4, 47.24], [-2.76, -5.02, 46.46], [-2.1, -6.92, 45.69], [-2.76, -5.02, 44.21], [-2.1, -6.92, 43.43], [-0.78, -5.4, 42.66], [-2.1, -6.92, 41.18], [-0.78, -5.4, 40.41], [-2.76, -5.02, 39.63], [-0.78, -5.4, 38.15], [-2.76, -5.02, 37.38], [-2.1, -6.93, 36.59], [-2.75, -5.01, 35.18], [-2.1, -6.92, 34.39], [-0.8, -5.41, 33.5], [3.19, -6.16, 53.31], [-0.77, -0.06, 52.46], [-4.08, -6.54, 51.68], [-0.78, -0.05, 50.26], [-4.08, -6.54, 49.48], [3.19, -6.16, 48.71], [-4.08, -6.54, 47.24], [3.19, -6.16, 46.46], [-0.78, -0.06, 45.69], [3.19, -6.16, 44.21], [-0.78, -0.06, 43.43], [-4.08, -6.54, 42.66], [-0.77, -0.06, 41.18], [-4.08, -6.54, 40.41], [3.19, -6.16, 39.63], [-4.08, -6.54, 38.15], [3.19, -6.17, 37.37], [-0.77, -0.06, 36.58], [3.17, -6.18, 35.14], [-0.77, -0.06, 34.36], [-4.07, -6.52, 33.55], [0.55, -3.87, 53.31], [1.21, -5.78, 52.46], [-6.72, -4.25, 51.68], [1.21, -5.78, 50.26], [-6.73, -4.25, 49.48], [0.55, -3.87, 48.71], [-6.72, -4.25, 47.24], [0.55, -3.87, 46.46], [1.21, -5.78, 45.69], [0.55, -3.87, 44.21], [1.21, -5.78, 43.43], [-6.72, -4.25, 42.66], [1.21, -5.78, 41.18], [-6.72, -4.25, 40.41], [0.55, -3.87, 39.63], [-6.72, -4.25, 38.15], [0.55, -3.87, 37.38], [1.21, -5.78, 36.59], [0.54, -3.89, 35.15], [1.21, -5.78, 34.38], [-6.72, -4.25, 33.56], [-2.1, -1.58, 53.31], [-1.43, -3.49, 52.46], [-0.11, -1.96, 51.68], [-1.44, -3.49, 50.26], [-0.12, -1.97, 49.48], [-2.1, -1.58, 48.71], [-0.11, -1.96, 47.24], [-2.1, -1.58, 46.46], [-1.44, -3.49, 45.69], [-2.1, -1.58, 44.21], [-1.44, -3.49, 43.43], [-0.11, -1.96, 42.66], [-1.44, -3.49, 41.18], [-0.11, -1.96, 40.41], [-2.1, -1.58, 39.63], [-0.11, -1.96, 38.16], [-2.09, -1.58, 37.39], [-1.43, -3.48, 36.6], [-2.1, -1.58, 35.16], [-1.43, -3.48, 34.44], [-0.12, -1.97, 33.55], [-5.4, -2.72, 53.31], [-4.74, -4.64, 52.46], [-3.42, -3.11, 51.68], [-4.74, -4.63, 50.26], [-3.42, -3.11, 49.48], [-5.4, -2.73, 48.71], [-3.42, -3.11, 47.24], [-5.4, -2.73, 46.46], [-4.74, -4.63, 45.69], [-5.4, -2.73, 44.21], [-4.74, -4.63, 43.43], [-3.42, -3.11, 42.66], [-4.74, -4.63, 41.18], [-3.42, -3.11, 40.41], [-5.4, -2.73, 39.63], [-3.42, -3.11, 38.14], [-5.41, -2.73, 37.38], [-4.75, -4.64, 36.57], [-5.4, -2.71, 35.15], [-4.75, -4.64, 34.38], [-3.4, -3.13, 33.52]], "largest_force_eV_per_A": 0.073}, "notes_on_the_results": {"warnings": ["KPrTe₂'s bare levels, and so the dipole, are those of its partly filled plane, and may be far from a real surface's. So may the line-up, where the crystals hardly bond.", "In r²SCAN's narrower gaps the two crystals' bands overlap, so charge that passes between them may make the offsets too small."]}, "run_times": ["structure search with the learned potential PET-MAD and D3 (195 atoms): 452 s on 16 vCPUs (AMD EPYC).", "r²SCAN+rVV10 potentials and edges of a bulk crystal in our DFT code, 2 runs (3 to 4 atoms): 3 to 7 s each on 16 vCPUs (AMD EPYC, Intel Xeon).", "HSE06 band edges of a bulk crystal in our DFT code (4 atoms): 36 s on 16 vCPUs (AMD EPYC).", "HSE06 band edges of a bulk crystal in our DFT code (3 atoms): 7 s on 16 vCPUs (Intel Xeon).", "r²SCAN+rVV10 relaxation of a slab in our DFT code, 3 runs (48 to 195 atoms): 76 to 955 s each on 16 vCPUs (Intel Xeon).", "r²SCAN+rVV10 single point of a slab in our DFT code (195 atoms): 395 s on 60 vCPUs (Intel Xeon).", "r²SCAN+rVV10 single point of a slab in our DFT code, 2 runs (48 to 147 atoms): 104 to 184 s each on 16 vCPUs (Intel Xeon)."]}